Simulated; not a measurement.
{"material": "Pm-3m NiAl(110) on P4mm BaTiO₃(110)", "family": "metals on semiconductors and insulators", "design": {"substrate": "BaTiO3", "film": "NiAl", "fit": 1}, "method": "One abrupt interface between two stoichiometric slabs in vacuum, at 0 K, with the film strained to the substrate. Indices are on the axes of each space group's standard setting. Each crystal was relaxed beforehand in r²SCAN+rVV10 in VASP. The learned potential PET-MAD ranked its faces and endings, and with D3 chose the arrangement, and but for magnetic metals and some other magnets set the film's thinning and inner displacements and each slab's far face, which DFT holds as they are. r²SCAN+rVV10 in our DFT code (PAW, 480 eV, dipole correction) relaxed up to 6 Å on each side of the interface, and the same atoms of each slab alone, for up to three pairs of endings. The values are those of the pair with the highest work of separation less the cost of its two cuts, which is the potential's less what the bare slabs gain in DFT. Band edges are those of the unstrained bulk crystals in HSE06, plus any spin–orbit shift from r²SCAN in VASP, lined up by the atoms' potentials in each slab's middle, and followed to the interface along any field there.", "check_against_measurements": {"summary": "The barriers were compared with published measurements on 249 pairs, whatever face was measured and with a pair's two barriers related by its measured gap, and were 0.45 eV off for electrons and 0.53 for holes (root mean square), with the largest misses on wide gaps. Their differences between two substrates under one metal beat predicting none, though for electrons only narrowly without the gaps of over 5 eV, but those between two metals on one substrate didn't: they were 0.44 eV off against 0.38, though 70% of those measured at 0.2 eV or more had the right sign. The works were compared with those of 62 pairs, mostly from liquid drops on ceramics or glass and then raised by 28% (the median by which the solid metals' calculated surface energies exceed their liquids' measured surface tensions), and were 0.76 J/m² too high on average, most of all on nitrides, SiC and diamond, and their differences were worse than predicting none (1.04 against 0.54 J/m²). The dipole is unchecked. Where two metals' barriers were calculated to differ by 0.65 eV or more, the measured difference was typically a third of that, so a ranking of metals is the calculation's, and may not hold in real contacts. The 25 electron barriers that were calculated at 0.6 eV or less, with 1.5 eV or more for holes, were 0.5 eV too low on average. About a fifth of the library was added after this comparison: most of its magnets, ordered alloys and semimetals, every crystal of over 24 atoms, and those with Pr, Nd or a noble gas. Eleven electron barriers with those metals, seven of them Cr's, were then 0.77 eV off, or 0.43 without Cr on BN, which was 2.2 eV too low. Three more were stopped unfinished.", "properties": {"electron barrier": {"bar": "missed, with an error in a change of substrate of 0.63 eV, against a bar of 0.40 and 1.31 for predicting no change", "least_change_taken_as_resolved": "0.65 eV"}, "hole barrier": {"bar": "missed, with an error in a change of substrate of 0.80 eV, against a bar of 0.40 and 1.71 for predicting no change", "least_change_taken_as_resolved": "0.8 eV"}}, "failed": {"a barrier's change between two metals on one substrate": "an error of 0.44 eV, against a bar of 0.40 and 0.38 for predicting no change", "work of separation": "an error in a change of 1.04 J/m², against a bar of 0.45 and 0.54 for predicting no change"}}, "known_limit": "Against measurements of liquid metals on crystals with a gap, this method's works of separation did worse than predicting no change. They are those of ideal, clean faces, and can be many times the measured ones, above all on diamond, SiC and nitrides.", "warnings": ["Nothing tests how far the two crystals would react in time, or whether this interface could be grown. Other faces, endings or oxygen contents can give very different values."], "caution": "Some of these results are doubtful; see the notes after them.", "substrate": {"formula": "BaTiO3", "space_group": "P4mm", "lattice_lengths_A": [3.976, 3.976, 4.038], "face": "(110)", "cells_in_the_ending": 1, "outer_planes_before_relaxing": "O, BaTiO at 1.4 Å, O₂ at 2.8 Å (the cut goes through a plane of O₂, and leaves it partly filled, with O)", "on_the_relaxed_bare_face": "each element's outermost atom lies at a depth of 0.0 Å for O, 1.0 Å for Ba and 1.2 Å for Ti", "hse06_gap_eV": 3.28, "r2scan_rvv10_gap_without_spin_orbit_coupling_eV": 2.21, "spin_orbit_coupling_included": true, "bare_ionisation_energy_eV": 6.91, "bare_electron_affinity_eV": 3.62}, "film": {"formula": "NiAl", "space_group": "Pm-3m", "lattice_lengths_A": [2.857, 2.857, 2.857], "face": "(110)", "cells_in_the_ending": 1, "outer_planes_before_relaxing": "NiAl, NiAl at 2.0 Å", "on_the_relaxed_bare_face": "each element's outermost atom lies at a depth of 0.0 Å for Al and 0.2 Å for Ni", "note": "The lattice lengths are the unstrained crystal's, and the bare levels the strained film's.", "bare_work_function_eV": 4.85}, "fit": "2 cells of NiAl(110) on 1 of BaTiO₃(110), with [1-10] along [001], in 22.7 Å² and 59 atoms; the film is strained by −0.1% and −1.6% in the plane and +0.9% along its normal", "values": {"electron_barrier_eV": 0.03, "hole_barrier_eV": 3.25, "work_of_separation_J_per_m2": 1.35, "shortest_distance_across_A": 1.8, "interface_dipole_eV": 1.19}, "standard_errors": {"electron_barrier_eV": 0.2, "hole_barrier_eV": 0.2, "interface_dipole_eV": 0.2}, "definitions": {"electron_barrier_eV": "The substrate's conduction edge less the Fermi level.", "hole_barrier_eV": "The Fermi level less the substrate's valence edge.", "work_of_separation_J_per_m2": "The energy to part the interface into two relaxed slabs, with the film still strained.", "shortest_distance_across_A": "The shortest distance between an atom of the substrate and one of the film.", "interface_dipole_eV": "How far joining raises the film's levels against the substrate's, from where a common vacuum level puts them.", "standard_errors": "Rough allowances for tied endings, a field in a slab, charge in r²SCAN's bands or a semimetal's gap on the k-mesh. They aren't statistical, and leave out the method's own error."}, "search": ["the learned potential PET-MAD, with D3's dispersion, relaxed 32 placings, and has a work of separation of 1.42 J/m² for this one", "BaTiO₃ ends, before relaxing and in one cell of its face, in O, BaTiO at 1.4 Å, O₂ at 2.8 Å (the cut goes through a plane of O₂, and leaves it partly filled, with O)", "NiAl ends, before relaxing and in one cell of its face, in NiAl, NiAl at 2.0 Å"], "other_endings": [], "bonding": "shortest distance across 1.80 Å (Al–O, the film's atom first); contacts within 1.17 times their covalent radii and 0.7 Å of both atoms' shortest: Al–O 4.4 per nm² at 1.80 Å, Ni–Ba 4.4 per nm² at 3.37 Å", "structure": {"cell_A": [[4.038, 0.0, 0.0], [0.0, 5.623, 0.0], [0.0, 0.0, 44.8]], "symbols": "O Ba Ti O O O Ba Ti O O O Ba Ti O O O Ba Ti O O O Ba Ti O O O Ba Ti O O O Ba Ti O O Ni Al Ni Al Ni Al Ni Al Ni Al Ni Al Ni Al Ni Al Ni Al Ni Al Ni Al Ni Al", "substrate_atoms": 35, "positions_from_the_learned_potential_A": [[1.97, 1.4, 6.58], [4.04, 5.62, 7.6], [2.06, 2.59, 7.84], [3.96, 2.93, 7.76], [1.96, 4.35, 9.08], [1.98, 1.46, 9.25], [0.02, 2.79, 10.6], [2.1, 5.54, 10.55], [3.95, 5.61, 10.55], [1.97, 1.41, 11.98], [1.97, 4.22, 11.98], [0.01, 0.0, 13.39], [2.09, 2.81, 13.39], [3.95, 2.81, 13.39], [1.97, 4.22, 14.79], [1.97, 1.41, 14.79], [0.01, 2.81, 16.2], [2.09, 0.0, 16.2], [3.95, 0.0, 16.2], [1.97, 1.41, 17.6], [1.97, 4.22, 17.6], [0.01, 0.0, 19.01], [2.09, 2.81, 19.01], [3.95, 2.81, 19.01], [1.98, 4.23, 20.48], [1.97, 1.42, 20.44], [0.02, 2.84, 21.79], [2.1, 5.61, 21.82], [3.93, 0.03, 21.87], [1.97, 1.49, 23.2], [1.94, 4.38, 23.36], [4.03, 0.07, 24.86], [2.09, 2.75, 24.48], [3.93, 2.95, 24.58], [1.94, 1.6, 25.92], [1.94, 0.14, 38.08], [3.96, 1.54, 38.22], [3.96, 0.14, 36.09], [1.94, 1.54, 36.14], [1.94, 0.14, 34.1], [3.96, 1.54, 34.09], [3.96, 0.14, 32.06], [1.95, 1.54, 32.08], [1.95, 0.15, 30.05], [3.97, 1.55, 30.04], [3.97, 0.1, 28.17], [1.95, 1.54, 27.71], [1.94, 2.95, 38.08], [3.96, 4.35, 38.22], [3.96, 2.95, 36.09], [1.94, 4.35, 36.14], [1.94, 2.95, 34.1], [3.96, 4.35, 34.09], [3.96, 2.94, 32.07], [1.95, 4.35, 32.07], [1.95, 2.93, 30.03], [3.96, 4.35, 30.08], [3.97, 2.99, 28.14], [1.95, 4.37, 28.0]], "relaxed_positions_A": [[1.97, 1.4, 6.58], [4.04, 5.62, 7.6], [2.06, 2.59, 7.84], [3.96, 2.93, 7.76], [1.96, 4.35, 9.08], [1.98, 1.46, 9.25], [0.02, 2.79, 10.6], [2.1, 5.54, 10.55], [3.95, 5.61, 10.55], [1.97, 1.41, 11.98], [1.97, 4.22, 11.98], [0.01, 0.0, 13.39], [2.09, 2.81, 13.39], [3.95, 2.81, 13.39], [1.97, 4.22, 14.79], [1.97, 1.41, 14.79], [0.01, 2.81, 16.2], [2.09, 0.0, 16.2], [3.95, 0.0, 16.2], [1.97, 1.41, 17.6], [1.97, 4.22, 17.6], [0.01, 0.0, 19.01], [2.09, 2.81, 19.01], [3.95, 2.81, 19.01], [1.98, 4.23, 20.47], [1.97, 1.42, 20.43], [0.01, 2.84, 21.79], [2.1, 5.61, 21.82], [3.94, 0.03, 21.86], [1.97, 1.5, 23.19], [1.93, 4.39, 23.37], [4.02, 0.08, 24.82], [2.09, 2.75, 24.48], [3.93, 2.95, 24.56], [1.94, 1.57, 25.91], [1.94, 0.14, 38.11], [3.96, 1.55, 38.26], [3.96, 0.14, 36.12], [1.94, 1.55, 36.17], [1.94, 0.14, 34.14], [3.96, 1.55, 34.13], [3.96, 0.15, 32.08], [1.94, 1.55, 32.09], [1.94, 0.16, 30.06], [3.96, 1.55, 30.04], [3.96, 0.1, 28.19], [1.94, 1.54, 27.71], [1.94, 2.95, 38.11], [3.96, 4.36, 38.26], [3.96, 2.95, 36.12], [1.94, 4.36, 36.17], [1.94, 2.95, 34.14], [3.96, 4.36, 34.13], [3.96, 2.95, 32.09], [1.94, 4.35, 32.09], [1.94, 2.93, 30.03], [3.96, 4.35, 30.11], [3.96, 3.0, 28.17], [1.94, 4.37, 28.01]], "largest_force_eV_per_A": 0.013}, "notes_on_the_results": {"warnings": ["BaTiO₃'s bare levels, and so the dipole, are those of its partly filled plane, and may be far from a real surface's. So may the line-up, where the crystals hardly bond.", "The Fermi level has reached r²SCAN's own conduction band, whose carriers hold it back, so the barriers are less sure. The edges are read just behind the relaxed atoms."]}, "run_times": ["structure search with the learned potential PET-MAD and D3 (59 atoms): 103 s on 16 vCPUs (Intel Xeon).", "r²SCAN+rVV10 potentials and edges of a bulk crystal in our DFT code (5 atoms): 7 s on 16 vCPUs (Intel Xeon).", "HSE06 band edges of a bulk crystal in our DFT code (5 atoms): 14 s on 16 vCPUs (Intel Xeon).", "r²SCAN+rVV10 relaxation of a slab in our DFT code, 3 runs (24 to 59 atoms): 45 to 162 s each on 16 vCPUs (Intel Xeon).", "r²SCAN+rVV10 single point of a slab in our DFT code, 3 runs (24 to 59 atoms): 26 to 115 s each on 16 vCPUs (Intel Xeon)."]}